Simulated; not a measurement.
{"series": "Diffusion of B along grain boundaries of Rh (fcc)", "what_changes": "the boundary", "about": "These values are gathered from the members' own records, and the series may have further members that aren't given here. A pair of members is compared in the methods that have both. The methods disagree on it if two put it in opposite orders, each by more than any stated margin, and it's otherwise too close to tell if one is within that margin. Signs are counted likewise. A percentage is null where the mean size is within the margin. Agreement between methods doesn't show that they're right.", "quantities": [{"quantity": "activation energy in the easiest direction, in eV", "methods_and_checks": ["r²SCAN forms and saddles in the DFT code, from a learned potential's search, with the other methods as single points on those structures, scaled to their own lattices. They're at 0 K, with one defect in a small periodic cell. Each activation energy counts from the lowest state in its own cell, so a boundary that binds the mover can have a higher one than the crystal and still carry more. H, B, C, N and O were made to travel only as interstitials. This sort missed its lab check, of activation energies in metals. Differences between guests in one metal were off by 0.41 eV, or 148% of their measured size. Differences between metals' self-diffusion were off by 0.50 eV, or 54% of their measured size. Most guests' measurements are of the triple product, which includes segregation, and were compared with the route's top over the guest in the perfect crystal. The median of three of our higher-energy boundaries stood for a polycrystal. Each was taken in its easiest direction, though a real polycrystal needs the harder ones too."], "members": [{"member": "Σ3 (111)[1-10] symmetric tilt boundary", "r²SCAN": 1.66, "PBEsol": 1.81, "RPBE": 1.59}, {"member": "Σ11 (113)[1-10] symmetric tilt boundary", "r²SCAN": 1.92, "PBEsol": 2.15, "RPBE": 1.81}, {"member": "Σ3 (112)[1-10] symmetric tilt boundary", "r²SCAN": 1.05, "PBEsol": 1.18, "RPBE": 0.99}, {"member": "Σ9 (221)[1-10] symmetric tilt boundary", "r²SCAN": 0.37, "PBEsol": 0.43, "RPBE": 0.34}, {"member": "Σ5 (001) twist boundary", "note": "For B as an interstitial, at the boundary: in this narrow cell it can travel through its periodic image, by a closed row of displaced atoms or by leaving a part of itself behind, which is no lone defect's route. Such forms, and the hops whose proposed paths do so, were set aside. ", "r²SCAN": 1.32, "PBEsol": 1.41, "RPBE": 1.21}, {"member": "Σ9 (114)[1-10] symmetric tilt boundary", "r²SCAN": 0.89, "PBEsol": 0.99, "RPBE": 0.87}, {"member": "Σ7 (321)[-111] symmetric tilt boundary", "r²SCAN": 1.1, "PBEsol": 1.31, "RPBE": 1.01}, {"member": "Σ5 (210)[001] symmetric tilt boundary", "r²SCAN": 1.41, "PBEsol": 1.46, "RPBE": 1.32}, {"member": "Σ5 (310)[001] symmetric tilt boundary", "r²SCAN": 0.96, "PBEsol": 1.13, "RPBE": 0.89}], "agreement": {"margin": 0.05, "all methods": {"on_each_member's_sign": {"agree": 9, "disagree": 0}, "on_each_pair's_order": {"agree": 32, "disagree": 0, "too_close_to_tell": 4}}, "PBEsol against r²SCAN": {"on_each_member's_sign": {"agree": 9, "disagree": 0}, "on_each_pair's_order": {"agree": 33, "disagree": 0, "too_close_to_tell": 3}, "mean_difference": 0.132, "mean_absolute_difference_as_percent_of_the_mean_size": 11.1, "mean_absolute_difference_in_changes_between_members_as_percent_of_their_mean_size": 14.3}, "RPBE against r²SCAN": {"on_each_member's_sign": {"agree": 9, "disagree": 0}, "on_each_pair's_order": {"agree": 34, "disagree": 0, "too_close_to_tell": 2}, "mean_difference": -0.0722, "mean_absolute_difference_as_percent_of_the_mean_size": 6.1, "mean_absolute_difference_in_changes_between_members_as_percent_of_their_mean_size": 7.0}}}, {"quantity": "segregation energy of the lowest state, in eV (negative where it's bound)", "methods_and_checks": ["r²SCAN forms and saddles in the DFT code, from a learned potential's search, with the other methods as single points on those structures, scaled to their own lattices. They're at 0 K, with one defect in a small periodic cell. Each activation energy counts from the lowest state in its own cell, so a boundary that binds the mover can have a higher one than the crystal and still carry more. H, B, C, N and O were made to travel only as interstitials. This sort missed its lab check, of activation energies in metals. Differences between guests in one metal were off by 0.41 eV, or 148% of their measured size. Differences between metals' self-diffusion were off by 0.50 eV, or 54% of their measured size. Most guests' measurements are of the triple product, which includes segregation, and were compared with the route's top over the guest in the perfect crystal. The median of three of our higher-energy boundaries stood for a polycrystal. Each was taken in its easiest direction, though a real polycrystal needs the harder ones too."], "members": [{"member": "Σ3 (111)[1-10] symmetric tilt boundary", "r²SCAN": 0.01, "PBEsol": 0.0, "RPBE": 0.0}, {"member": "Σ11 (113)[1-10] symmetric tilt boundary", "r²SCAN": -0.84, "PBEsol": -0.98, "RPBE": -0.75}, {"member": "Σ3 (112)[1-10] symmetric tilt boundary", "r²SCAN": -1.08, "PBEsol": -1.25, "RPBE": -0.95}, {"member": "Σ9 (221)[1-10] symmetric tilt boundary", "r²SCAN": -1.08, "PBEsol": -1.26, "RPBE": -0.91}, {"member": "Σ5 (001) twist boundary", "note": "For B as an interstitial, at the boundary: in this narrow cell it can travel through its periodic image, by a closed row of displaced atoms or by leaving a part of itself behind, which is no lone defect's route. Such forms, and the hops whose proposed paths do so, were set aside. ", "r²SCAN": -0.95, "PBEsol": -1.1, "RPBE": -0.84}, {"member": "Σ9 (114)[1-10] symmetric tilt boundary", "r²SCAN": -0.61, "PBEsol": -0.64, "RPBE": -0.52}, {"member": "Σ7 (321)[-111] symmetric tilt boundary", "r²SCAN": -1.06, "PBEsol": -1.3, "RPBE": -0.93}, {"member": "Σ5 (210)[001] symmetric tilt boundary", "r²SCAN": -1.2, "PBEsol": -1.27, "RPBE": -1.04}, {"member": "Σ5 (310)[001] symmetric tilt boundary", "r²SCAN": -1.08, "PBEsol": -1.28, "RPBE": -0.92}], "agreement": {"margin": 0.05, "all methods": {"on_each_member's_sign": {"agree": 8, "disagree": 0, "too_close_to_tell": 1}, "on_each_pair's_order": {"agree": 26, "disagree": 0, "too_close_to_tell": 10}}, "PBEsol against r²SCAN": {"on_each_member's_sign": {"agree": 8, "disagree": 0, "too_close_to_tell": 1}, "on_each_pair's_order": {"agree": 26, "disagree": 0, "too_close_to_tell": 10}, "mean_difference": -0.132, "mean_absolute_difference_as_percent_of_the_mean_size": 15.0, "mean_absolute_difference_in_changes_between_members_as_percent_of_their_mean_size": 24.5}, "RPBE against r²SCAN": {"on_each_member's_sign": {"agree": 8, "disagree": 0, "too_close_to_tell": 1}, "on_each_pair's_order": {"agree": 30, "disagree": 0, "too_close_to_tell": 6}, "mean_difference": 0.114, "mean_absolute_difference_as_percent_of_the_mean_size": 13.3, "mean_absolute_difference_in_changes_between_members_as_percent_of_their_mean_size": 15.9}}}, {"quantity": "activation energy in the easiest direction less the perfect crystal's, in eV", "methods_and_checks": ["r²SCAN forms and saddles in the DFT code, from a learned potential's search, with the other methods as single points on those structures, scaled to their own lattices. They're at 0 K, with one defect in a small periodic cell. Each activation energy counts from the lowest state in its own cell, so a boundary that binds the mover can have a higher one than the crystal and still carry more. H, B, C, N and O were made to travel only as interstitials. This sort missed its lab check, of activation energies in metals. Differences between guests in one metal were off by 0.41 eV, or 148% of their measured size. Differences between metals' self-diffusion were off by 0.50 eV, or 54% of their measured size. Most guests' measurements are of the triple product, which includes segregation, and were compared with the route's top over the guest in the perfect crystal. The median of three of our higher-energy boundaries stood for a polycrystal. Each was taken in its easiest direction, though a real polycrystal needs the harder ones too."], "members": [{"member": "Σ3 (111)[1-10] symmetric tilt boundary", "r²SCAN": -0.51, "PBEsol": -0.5, "RPBE": -0.45}, {"member": "Σ11 (113)[1-10] symmetric tilt boundary", "r²SCAN": -0.24, "PBEsol": -0.15, "RPBE": -0.24}, {"member": "Σ3 (112)[1-10] symmetric tilt boundary", "r²SCAN": -1.11, "PBEsol": -1.13, "RPBE": -1.05}, {"member": "Σ9 (221)[1-10] symmetric tilt boundary", "r²SCAN": -1.79, "PBEsol": -1.87, "RPBE": -1.7}, {"member": "Σ5 (001) twist boundary", "note": "For B as an interstitial, at the boundary: in this narrow cell it can travel through its periodic image, by a closed row of displaced atoms or by leaving a part of itself behind, which is no lone defect's route. Such forms, and the hops whose proposed paths do so, were set aside. ", "r²SCAN": -0.85, "PBEsol": -0.9, "RPBE": -0.83}, {"member": "Σ9 (114)[1-10] symmetric tilt boundary", "r²SCAN": -1.28, "PBEsol": -1.31, "RPBE": -1.17}, {"member": "Σ7 (321)[-111] symmetric tilt boundary", "r²SCAN": -1.07, "PBEsol": -1.0, "RPBE": -1.03}, {"member": "Σ5 (210)[001] symmetric tilt boundary", "r²SCAN": -0.76, "PBEsol": -0.84, "RPBE": -0.73}, {"member": "Σ5 (310)[001] symmetric tilt boundary", "r²SCAN": -1.2, "PBEsol": -1.18, "RPBE": -1.15}], "agreement": {"margin": 0.05, "all methods": {"on_each_member's_sign": {"agree": 9, "disagree": 0}, "on_each_pair's_order": {"agree": 33, "disagree": 0, "too_close_to_tell": 3}}, "PBEsol against r²SCAN": {"on_each_member's_sign": {"agree": 9, "disagree": 0}, "on_each_pair's_order": {"agree": 34, "disagree": 0, "too_close_to_tell": 2}, "mean_difference": -0.00778, "mean_absolute_difference_as_percent_of_the_mean_size": 5.1, "mean_absolute_difference_in_changes_between_members_as_percent_of_their_mean_size": 13.6}, "RPBE against r²SCAN": {"on_each_member's_sign": {"agree": 9, "disagree": 0}, "on_each_pair's_order": {"agree": 34, "disagree": 0, "too_close_to_tell": 2}, "mean_difference": 0.0511, "mean_absolute_difference_as_percent_of_the_mean_size": 5.2, "mean_absolute_difference_in_changes_between_members_as_percent_of_their_mean_size": 7.6}}}, {"quantity": "activation energy of that mover's dilute flux in the easiest direction less the perfect crystal's, in eV (with the segregation energy counted)", "methods_and_checks": ["r²SCAN forms and saddles in the DFT code, from a learned potential's search, with the other methods as single points on those structures, scaled to their own lattices. They're at 0 K, with one defect in a small periodic cell. Each activation energy counts from the lowest state in its own cell, so a boundary that binds the mover can have a higher one than the crystal and still carry more. H, B, C, N and O were made to travel only as interstitials. This sort missed its lab check, of activation energies in metals. Differences between guests in one metal were off by 0.41 eV, or 148% of their measured size. Differences between metals' self-diffusion were off by 0.50 eV, or 54% of their measured size. Most guests' measurements are of the triple product, which includes segregation, and were compared with the route's top over the guest in the perfect crystal. The median of three of our higher-energy boundaries stood for a polycrystal. Each was taken in its easiest direction, though a real polycrystal needs the harder ones too."], "members": [{"member": "Σ3 (111)[1-10] symmetric tilt boundary", "r²SCAN": -0.5, "PBEsol": -0.5, "RPBE": -0.45}, {"member": "Σ11 (113)[1-10] symmetric tilt boundary", "r²SCAN": -1.08, "PBEsol": -1.14, "RPBE": -0.99}, {"member": "Σ3 (112)[1-10] symmetric tilt boundary", "r²SCAN": -2.19, "PBEsol": -2.38, "RPBE": -2.0}, {"member": "Σ9 (221)[1-10] symmetric tilt boundary", "r²SCAN": -2.87, "PBEsol": -3.14, "RPBE": -2.62}, {"member": "Σ5 (001) twist boundary", "note": "For B as an interstitial, at the boundary: in this narrow cell it can travel through its periodic image, by a closed row of displaced atoms or by leaving a part of itself behind, which is no lone defect's route. Such forms, and the hops whose proposed paths do so, were set aside. ", "r²SCAN": -1.8, "PBEsol": -2.0, "RPBE": -1.67}, {"member": "Σ9 (114)[1-10] symmetric tilt boundary", "r²SCAN": -1.89, "PBEsol": -1.96, "RPBE": -1.69}, {"member": "Σ7 (321)[-111] symmetric tilt boundary", "r²SCAN": -2.13, "PBEsol": -2.29, "RPBE": -1.96}, {"member": "Σ5 (210)[001] symmetric tilt boundary", "r²SCAN": -1.95, "PBEsol": -2.12, "RPBE": -1.76}, {"member": "Σ5 (310)[001] symmetric tilt boundary", "r²SCAN": -2.28, "PBEsol": -2.46, "RPBE": -2.08}], "agreement": {"margin": 0.05, "all methods": {"on_each_member's_sign": {"agree": 9, "disagree": 0}, "on_each_pair's_order": {"agree": 34, "disagree": 0, "too_close_to_tell": 2}}, "PBEsol against r²SCAN": {"on_each_member's_sign": {"agree": 9, "disagree": 0}, "on_each_pair's_order": {"agree": 35, "disagree": 0, "too_close_to_tell": 1}, "mean_difference": -0.144, "mean_absolute_difference_as_percent_of_the_mean_size": 7.8, "mean_absolute_difference_in_changes_between_members_as_percent_of_their_mean_size": 12.5}, "RPBE against r²SCAN": {"on_each_member's_sign": {"agree": 9, "disagree": 0}, "on_each_pair's_order": {"agree": 34, "disagree": 0, "too_close_to_tell": 2}, "mean_difference": 0.163, "mean_absolute_difference_as_percent_of_the_mean_size": 8.8, "mean_absolute_difference_in_changes_between_members_as_percent_of_their_mean_size": 9.1}}}]}